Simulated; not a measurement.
{"series": "Rh clusters on Ge(100)-(2×1), with one H on each dimer atom", "what_changes": "the number of atoms", "about": "These values are gathered from the members' own records, and the series may have further members that aren't given here. A pair of members is compared in the methods that have both. The methods disagree on it if two put it in opposite orders, each by more than any stated margin, and it's otherwise too close to tell if one is within that margin. Signs are counted likewise. A percentage is null where the mean size is within the margin. Agreement between methods doesn't show that they're right.", "quantities": [{"quantity": "energy per atom over the bulk metal, in eV", "methods_and_checks": ["Slab DFT in our DFT code, on the lowest flat and heaped clusters that a search with learned potentials and DFT found. Each semilocal method relaxed those, and any hybrid's or VASP's values are single points. A positive binding is a gain. One that breaks or much stretches a bond of the slab counts as reacted, and is used only where no other was found, or where most clusters react. A cluster is heaped if an atom sits on top of others, or stands over 1.2 Å above one and clearly further from the slab, so an upright one counts. Any other is called flat, and can be tilted, puckered or even three-dimensional. Either may be a saddle. This method missed our own marks against measurements. In r²SCAN+rVV10, dimers' binding on metals had a median error of 47% (0.09 eV; always guessing the measured median gives 34%), too strong in 6 of 14, with the right sign in 10 of 11 changes over 0.1 eV. Lone atoms' binding, nearly all on metals, had a median error of 26% (0.53 eV; always guessing the measured median gives 15%), too strong in 21 of 26, with the right sign in 48 of 62 changes over 0.1 eV. Whether the flat cluster of six is the lower gave the observed wetting in 50 of 59 pairs, and wrongly said 'wets' in 9 and 'does not wet' in 0, while guessing that metals alone are wetted gets 50. No nitride, silica or passivated face was among these. The search can miss a form's lowest cluster, and the slab, its mesh or a sheet's cell can be too small. A search of twice the effort from another seed, on 25 random pairs whose surface mostly stays intact, ended over 0.1 eV lower for 8 of 129 structures and as much higher for 1 (by at most 1.2 eV, or 11% of that one's binding against free atoms). It found 6 forms that the first hadn't, and missed 3. With a denser mesh (and a metal one layer thicker) or a wider sheet, the binding per atom of 12 clusters of four against free atoms moved by at most 0.09 eV (2%). Heaped less flat moved by at most 0.11 eV (10% of its mean size), but for one case whose new search missed the lowest heap, by 2.0 eV."], "members": [{"member": "2 atoms", "note": "The cluster that the energies use lies wholly beneath the slab's top layer, so they say nothing of how the metal binds to this surface or wets it. In rev-vdW-DF2 a structure is from another search. The surface reacts, and a lower structure may well have been missed.", "r²SCAN+rVV10": 0.84, "PBEsol": 0.67, "rev-vdW-DF2": 0.63}, {"member": "3 atoms", "note": "In rev-vdW-DF2 a structure is from another search. The surface reacts, and a lower structure may well have been missed.", "r²SCAN+rVV10": 0.77, "PBEsol": 0.6, "rev-vdW-DF2": 0.54}], "agreement": {"margin": 0.04, "all methods": {"on_each_member's_sign": {"agree": 2, "disagree": 0}, "on_each_pair's_order": {"agree": 1, "disagree": 0}}, "PBEsol against r²SCAN+rVV10": {"on_each_member's_sign": {"agree": 2, "disagree": 0}, "on_each_pair's_order": {"agree": 1, "disagree": 0}, "mean_difference": -0.17, "mean_absolute_difference_as_percent_of_the_mean_size": 21.1, "mean_absolute_difference_in_changes_between_members_as_percent_of_their_mean_size": 0.0}, "rev-vdW-DF2 against r²SCAN+rVV10": {"on_each_member's_sign": {"agree": 2, "disagree": 0}, "on_each_pair's_order": {"agree": 1, "disagree": 0}, "mean_difference": -0.22, "mean_absolute_difference_as_percent_of_the_mean_size": 27.3, "mean_absolute_difference_in_changes_between_members_as_percent_of_their_mean_size": 28.6}}}]}